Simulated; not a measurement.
{"formula": "LuCuZrS4", "space_group": "Imma", "property": "effective masses", "method": {"name": "r²SCAN without spin–orbit coupling or phonons, as the bare bands' conductivity masses, averaged over each edge's carriers at 300 K", "program": "The DFT code and BoltzTraP2 26.3.1", "known_error": "Our tests don't cover masses that fail their checks, or that are from a gap under 0.1 eV."}, "notes": ["Carrier masses, by BoltzTraP2 on the DFT code's bands in r²SCAN without spin–orbit coupling, whose gap is 0.08 eV. They are averaged over the carriers in all of a band edge's valleys at 300 K, with one relaxation time. The figures in these notes are only a guide, and aren't given as values.", "The remaining notes are on the crystal's structure and ground state.", "r²SCAN puts Cu's and Ag's filled d levels too high, so such a compound's gap is typically 0.6 to 1.1 eV too narrow, and can close."], "caution": "Some of these results are doubtful; see the notes after them.", "structure": {"cell": {"a": 7.436, "b": 7.505, "c": 10.585}, "sites": [["Lu", "4a", 0, 0, 0], ["Cu", "4e", 0, 0.25, 0.6223], ["Zr", "4c", 0.25, 0.25, 0.25], ["S", "8h", 0, 0.0088, 0.2523], ["S", "8i", 0.2495, 0.25, 0.4919]], "relaxed_in": "r²SCAN", "starting_structure": "a guess, made by putting other elements into another crystal's structure, and relaxing or resizing it with learned potentials"}, "values": {"electron_mass_mₑ": null, "hole_mass_mₑ": null}, "ground_state": {"method": "r²SCAN", "program": "dft", "energy_above_hull_meV_per_atom": 0, "magnetic_order": "none"}, "notes_on_the_results": {"notes": ["Electrons, whose edge lies at Γ: 0.18 mₑ along b, 0.22 along c and 0.30 along a, with a harmonic mean of 0.22. Their density-of-states mass, with all bands and valleys, is 0.18 mₑ. At the edge's own wavevector, the next band lies 0.53 eV higher. Among the states within 0.1 eV of the edge, that vertical distance falls to about 0.46 eV.", "Holes, whose edge lies at Γ: 0.32 mₑ along a, 0.73 along c and 1.45 along b, with a harmonic mean of 0.58. Their density-of-states mass, with all bands and valleys, is 0.68 mₑ. At the edge's own wavevector, the next band lies 0.08 eV lower. Among the states within 0.1 eV of the edge, that vertical distance falls to about 0.02 eV.", "With a gap under 0.1 eV the masses are unsure, since a slight error in the levels could close it, or change a light mass greatly."]}, "run_times": {"this_property": ["r²SCAN single point with band energies, 6 runs (14 atoms, 144 k-points): from 11 s (bands at 38 k-points) to 38 s (bands at 320 k-points) on 16 vCPUs (AMD EPYC), summing to 2.3 min.", "BoltzTraP2, band interpolation and Boltzmann transport (14 atoms, 4 bands, 514 irreducible k-points): 12 s on 4 vCPUs (Intel Xeon).", "Together these used 38 vCPU-minutes."]}}